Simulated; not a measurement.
{"formula": "Ba4Rh3NbO12", "space_group": "R-3m", "property": "magnetic ground state among collinear orders", "method": {"name": "r²SCAN", "program": "dft", "known_error": "On oxides and halides that come out as metals without a U in our tests, it told rightly whether a magnet has a net moment or is an antiferromagnet in 25 of 44, and gave moments to 32 of 38 that have no magnetic order. Its competing phases and elements may have used any of our builds. Put on one zero, their energies agreed within 0.13 meV per atom in nine of ten, but about one magnetic run in fifty ended in another state."}, "structure": {"cell": {"a": 5.776, "c": 28.353}, "sites": [["Ba", "6c", 0, 0, 0.2137], ["Ba", "6c", 0, 0, 0.3709], ["Rh", "3a", 0, 0, 0], ["Rh", "6c", 0, 0, 0.087], ["Nb", "3b", 0, 0, 0.5], ["O", "18h", 0.1584, 0.8416, 0.9565], ["O", "18h", 0.1636, 0.8364, 0.5398]], "relaxed_in": "r²SCAN", "starting_structure": "a guess, made by putting other elements into another crystal's structure, and relaxing or resizing it with learned potentials"}, "values": {"magnetic_order": "none", "kind_of_order_is_decided_in_this_method": true, "net_moment_μB_per_formula_unit": 0.0}, "ground_state": {"method": "r²SCAN", "program": "dft", "energy_above_hull_meV_per_atom": 0}, "notes_on_the_results": {"notes": ["No lower state came from starting with parallel or opposed spins.", "The ground state's Fermi level lies about 0.3 eV below a gap of about 1.6 eV, with 2 holes between them for every 20 atoms."]}}